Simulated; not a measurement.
{"formula": "HgAs2S4", "space_group": "C2/m", "property": "effective masses", "method": {"name": "r²SCAN+rVV10 without spin–orbit coupling or phonons, as the bare bands' conductivity masses, averaged over each edge's carriers at 300 K", "program": "The DFT code and BoltzTraP2 26.3.1", "known_error": "In our tests against HSE06 with spin–orbit coupling, r²SCAN's mean masses were 8% off for the electrons of 12 semiconductors and 13% off for the holes of nine, which were mostly too light."}, "notes": ["The layers lie in the ab plane.", "A carrier's mass is the harmonic mean over directions.", "The distance to the next band is the least at one k-point, among the states within 0.1 eV of the edge.", "Coordinates of k are in the reciprocal axes of the conventional cell.", "The remaining notes are on the crystal's structure and ground state.", "The gap in r²SCAN+rVV10 is typically 20 to 30% too narrow, by our tests."], "structure": {"cell": {"a": 14.369, "b": 3.712, "c": 13.481, "beta": 118.66}, "sites": [["Hg", "2a", 0, 0, 0], ["Hg", "2c", 0, 0, 0.5], ["As", "4i", 0.2374, 0, 0.3805], ["As", "4i", 0.3468, 0, 0.1217], ["S", "4i", 0.0149, 0, 0.8322], ["S", "4i", 0.1657, 0, 0.6658], ["S", "4i", 0.3018, 0, 0.9361], ["S", "4i", 0.3609, 0, 0.5658]], "relaxed_in": "r²SCAN+rVV10", "starting_structure": "a guess, made by putting other elements into another crystal's structure, and relaxing or resizing it with learned potentials"}, "values": {"electron_mass_mₑ": 0.41, "electron_masses_by_direction_mₑ": {"along b": 0.26, "at 11° from the normal to the ab plane": 0.4, "at 11° from a": 0.94}, "electron_mass_within_layers_mₑ": 0.41, "electron_density_of_states_mass_mₑ": 0.43, "effective_density_of_conduction_states_at_300_K_per_cm3": 7.1e+18, "conduction_bottom_at": "zone-boundary point k = (1, 0, 0)", "distance_to_the_next_conduction_band_eV": 0.31, "hole_mass_mₑ": 1.1, "hole_masses_by_direction_mₑ": {"along a": 0.65, "along b": 0.9, "normal to the ab plane": 5.1}, "hole_mass_within_layers_mₑ": 0.76, "hole_density_of_states_mass_mₑ": 2.2, "effective_density_of_valence_states_at_300_K_per_cm3": 8e+19, "valence_top_at": "zone-boundary point k = (1, 0, 0)", "distance_to_the_next_valence_band_eV": 0.05}, "ground_state": {"method": "r²SCAN+rVV10", "program": "dft", "energy_above_hull_meV_per_atom": 59, "magnetic_order": "none"}, "run_times": {"this_property": ["r²SCAN+rVV10 single point with band energies, 5 runs (14 atoms, 36 k-points): from 14 s (bands at 262 k-points) to 28 s (bands at 272 k-points) on 16 vCPUs, summing to 1.8 min.", "BoltzTraP2, band interpolation and Boltzmann transport (14 atoms, 6 bands, 566 irreducible k-points): 8 s on 4 vCPUs (AMD EPYC).", "Together these used 29 vCPU-minutes."]}}